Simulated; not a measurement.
{"material": "I-4 ZnIn₂Se₄(100) on Fm-3m CaSe(100)", "family": "junctions of semiconductors and insulators", "design": {"substrate": "CaSe", "film": "ZnIn2Se4", "fit": 1}, "method": "One abrupt interface between two stoichiometric slabs in vacuum, at 0 K, with the film strained to the substrate. Indices are on the axes of each space group's standard setting. Each crystal was relaxed beforehand in r²SCAN+rVV10 in VASP. The learned potential PET-MAD ranked its faces and endings, and with D3 chose the arrangement, and but for magnetic metals and some other magnets set the film's thinning and inner displacements and each slab's far face, which DFT holds as they are. r²SCAN+rVV10 in our DFT code (PAW, 480 eV, dipole correction) relaxed up to 6 Å on each side of the interface, and the same atoms of each slab alone, for up to three pairs of endings. The values are those of the pair with the highest work of separation less the cost of its two cuts, which is the potential's less what the bare slabs gain in DFT. Band edges are those of the unstrained bulk crystals in HSE06, plus any spin–orbit shift from r²SCAN in VASP, lined up by the atoms' potentials in each slab's middle, and followed to the interface along any field there.", "check_against_measurements": {"summary": "The valence offsets were compared with published measurements on 103 pairs, whatever face was measured, and the conduction offsets on 40, many of them derived from measured gaps. They were 0.91 and 0.93 eV off (root mean square). Half of the valence offsets were within 0.38 eV, but 19 missed by over 1 eV, and the worst by 3.9 eV. Sorted afterwards, those with a face that is said to be made neutral by a partly filled plane, or with a warning of a field, did no better than predicting no change, and those with a gap of over 6 eV were about 1.2 eV off. The work and the dipole are unchecked. About a fifth of the library was added after this comparison: most of its magnets, ordered alloys and semimetals, every crystal of over 24 atoms, and those with Pr, Nd or a noble gas.", "properties": {"valence offset": {"bar": "missed, with a mean error in a change of 0.92 eV, against a bar of 0.35 and 1.76 for predicting no change", "least_change_taken_as_resolved": "0.95 eV"}, "conduction offset": {"bar": "missed, with a mean error in a change of 0.70 eV, against a bar of 0.35 and 1.42 for predicting no change", "least_change_taken_as_resolved": "0.95 eV"}}}, "known_limit": "Our DFT code often warns that a k-mesh, which is shifted off Γ, lacks the crystal's symmetry. For 107 bulk crystals with that warning, the HSE06 gaps were within 0.1 eV of VASP's. Its effect on the slabs is untested.", "warnings": ["Nothing tests how far the two crystals would react in time, or whether this interface could be grown. Other faces, endings or oxygen contents can give very different values."], "caution": "Some of these results are doubtful; see the notes after them.", "substrate": {"formula": "CaSe", "space_group": "Fm-3m", "lattice_lengths_A": [5.92, 5.92, 5.92], "face": "(100)", "cells_in_the_ending": 1, "outer_planes_before_relaxing": "CaSe, CaSe at 3.0 Å", "on_the_relaxed_bare_face": "each element's outermost atom lies at a depth of 0.0 Å for Se and 0.1 Å for Ca", "hse06_gap_eV": 2.85, "r2scan_rvv10_gap_without_spin_orbit_coupling_eV": 2.46, "spin_orbit_coupling_included": true, "bare_ionisation_energy_eV": 5.04, "bare_electron_affinity_eV": 2.19}, "film": {"formula": "ZnIn2Se4", "space_group": "I-4", "lattice_lengths_A": [5.704, 5.704, 11.548], "face": "(100)", "cells_in_the_ending": 1, "outer_planes_before_relaxing": "Se₂, ZnIn₂ at 1.6 Å, Se₃ at 3.0 Å (the cut goes through a plane of Se₃, and leaves it partly filled, with Se₂)", "on_the_relaxed_bare_face": "each element's outermost atom lies at a depth of 0.0 Å for Se, 1.3 Å for In and 1.9 Å for Zn", "note": "The lattice lengths are the unstrained crystal's, and the bare levels the strained film's.", "hse06_gap_eV": 1.82, "r2scan_rvv10_gap_without_spin_orbit_coupling_eV": 1.47, "spin_orbit_coupling_included": true, "bare_ionisation_energy_eV": 6.76, "bare_electron_affinity_eV": 4.95}, "fit": "1 cell of ZnIn₂Se₄(100) on 4 of CaSe(100), with [010] along [001], in 70.1 Å² and 112 atoms; the film is strained by +3.8% and +2.5% in the plane and −3.6% along its normal", "values": {"valence_offset_eV": -1.47, "conduction_offset_eV": -2.5, "work_of_separation_J_per_m2": 0.27, "shortest_distance_across_A": 3.1, "interface_dipole_eV": 0.25, "alignment": "staggered (type II), with the lower conduction edge in ZnIn₂Se₄ and the higher valence edge in CaSe"}, "standard_errors": {"valence_offset_eV": 0.2, "conduction_offset_eV": 0.2, "interface_dipole_eV": 0.2}, "definitions": {"valence_offset_eV": "The film's valence edge less the substrate's.", "conduction_offset_eV": "The film's conduction edge less the substrate's.", "work_of_separation_J_per_m2": "The energy to part the interface into two relaxed slabs, with the film still strained.", "shortest_distance_across_A": "The shortest distance between an atom of the substrate and one of the film.", "interface_dipole_eV": "How far joining raises the film's levels against the substrate's, from where a common vacuum level puts them.", "standard_errors": "Rough allowances for tied endings, a field in a slab, charge in r²SCAN's bands or a semimetal's gap on the k-mesh. They aren't statistical, and leave out the method's own error."}, "search": ["the learned potential PET-MAD, with D3's dispersion, relaxed 32 placings, and has a work of separation of 0.35 J/m² for this one", "CaSe ends, before relaxing and in one cell of its face, in CaSe, CaSe at 3.0 Å", "ZnIn₂Se₄ ends, before relaxing and in one cell of its face, in Se₂, ZnIn₂ at 1.6 Å, Se₃ at 3.0 Å (the cut goes through a plane of Se₃, and leaves it partly filled, with Se₂)"], "other_endings": [], "bonding": "shortest distance across 3.10 Å (Se–Ca, the film's atom first); contacts within 1.17 times their covalent radii and 0.7 Å of both atoms' shortest: Se–Ca 2.9 per nm² at 3.10–3.12 Å", "structure": {"cell_A": [[4.186, 4.186, 0.0], [-8.373, 8.373, 0.0], [0.0, 0.0, 57.6]], "symbols": "Ca Se Ca Se Ca Se Ca Se Ca Se Ca Se Ca Se Ca Se Ca Se Ca Se Ca Se Ca Se Ca Se Ca Se Ca Se Ca Se Ca Se Ca Se Ca Se Ca Se Ca Se Ca Se Ca Se Ca Se Ca Se Ca Se Ca Se Ca Se Se Se Zn In In Se Se Se Se Zn In In Se Se Se Se Zn In In Se Se Se Se Zn In In Se Se Se Se Zn In In Se Se Se Se Zn In In Se Se Se Se Zn In In Se Se Se Se Zn In In Se Se", "substrate_atoms": 56, "positions_from_the_learned_potential_A": [[0.0, 8.37, 7.39], [-2.09, 6.28, 7.27], [-2.09, 6.28, 10.24], [-0.0, 8.37, 10.28], [-4.19, 4.19, 13.22], [-2.09, 6.28, 13.22], [-2.09, 6.28, 16.18], [-4.19, 4.19, 16.18], [-4.19, 4.19, 19.14], [-2.09, 6.28, 19.14], [-2.1, 6.29, 22.13], [-4.18, 4.19, 22.09], [-4.18, 4.22, 25.09], [-2.07, 6.28, 25.01], [-4.19, 8.37, 7.39], [-2.09, 10.46, 7.27], [-6.28, 6.28, 10.24], [-4.19, 8.37, 10.28], [-4.19, 8.37, 13.22], [-2.09, 10.47, 13.22], [-6.28, 6.28, 16.18], [-4.19, 8.37, 16.18], [-4.19, 8.37, 19.14], [-2.09, 10.47, 19.14], [-2.1, 10.45, 22.13], [-4.21, 8.36, 22.09], [-4.22, 8.35, 25.09], [-2.16, 10.44, 25.03], [-4.19, 12.56, 7.39], [-6.28, 10.46, 7.27], [-6.28, 10.47, 10.24], [4.18, 4.19, 10.28], [0.0, 0.0, 13.22], [2.09, 2.09, 13.22], [2.09, 2.09, 16.18], [0.0, 0.0, 16.18], [0.0, 0.0, 19.14], [2.09, 2.09, 19.14], [-6.28, 10.46, 22.14], [4.18, 4.19, 22.06], [-4.19, 12.55, 24.97], [2.08, 2.11, 25.09], [0.0, 4.19, 7.39], [2.09, 6.28, 7.27], [-2.09, 2.09, 10.24], [-0.0, 4.19, 10.28], [0.0, 4.19, 13.22], [2.09, 6.28, 13.22], [-2.09, 2.09, 16.18], [0.0, 4.19, 16.18], [0.0, 4.19, 19.14], [2.09, 6.28, 19.14], [-2.09, 2.11, 22.13], [0.01, 4.19, 22.07], [0.02, 4.22, 24.99], [-2.04, 2.1, 25.04], [-4.14, 11.56, 50.33], [0.02, 3.33, 50.28], [0.09, 4.69, 48.41], [-4.32, 10.11, 48.31], [-0.07, 1.19, 48.98], [-2.13, 5.28, 47.54], [-1.97, 9.51, 47.42], [2.12, 5.16, 47.22], [-6.45, 9.44, 47.12], [-6.23, 7.32, 45.91], [-2.13, 3.21, 45.92], [-2.09, 7.34, 45.94], [-4.26, 11.55, 44.76], [0.16, 3.26, 44.64], [-4.26, 7.22, 44.48], [-0.01, 7.41, 44.35], [0.01, 5.24, 43.18], [-4.2, 9.48, 43.17], [0.0, 1.08, 43.19], [-2.17, 5.27, 42.01], [-1.94, 9.54, 41.89], [2.02, 5.13, 41.73], [-6.29, 9.5, 41.6], [-6.27, 7.33, 40.43], [-2.11, 3.2, 40.42], [-2.09, 7.36, 40.44], [-4.26, 11.55, 39.26], [0.16, 3.26, 39.14], [-4.26, 7.22, 38.98], [-0.01, 7.41, 38.85], [0.01, 5.24, 37.68], [-4.2, 9.48, 37.67], [0.0, 1.08, 37.69], [-2.17, 5.27, 36.51], [-1.94, 9.54, 36.39], [2.02, 5.13, 36.23], [-6.29, 9.5, 36.11], [-6.27, 7.33, 34.93], [-2.11, 3.2, 34.93], [-2.09, 7.36, 34.94], [-4.26, 11.55, 33.76], [0.16, 3.26, 33.64], [-4.27, 7.21, 33.46], [0.01, 7.4, 33.33], [0.08, 5.21, 32.2], [-4.25, 9.48, 32.21], [0.01, 1.08, 32.21], [-2.07, 5.43, 31.02], [-2.03, 9.46, 30.88], [2.06, 5.12, 30.68], [-6.31, 9.53, 30.56], [-5.82, 7.32, 29.72], [-2.71, 3.3, 29.84], [-2.22, 7.43, 29.2], [-4.36, 7.14, 27.91], [-0.03, 7.08, 27.88]], "relaxed_positions_A": [[0.0, 8.37, 7.39], [-2.09, 6.28, 7.27], [-2.09, 6.28, 10.24], [-0.0, 8.37, 10.28], [-4.19, 4.19, 13.22], [-2.09, 6.28, 13.22], [-2.09, 6.28, 16.18], [-4.19, 4.19, 16.18], [-4.19, 4.19, 19.14], [-2.09, 6.28, 19.14], [-2.09, 6.3, 22.1], [-4.18, 4.2, 22.1], [-4.18, 4.24, 25.03], [-2.06, 6.29, 25.06], [-4.19, 8.37, 7.39], [-2.09, 10.46, 7.27], [-6.28, 6.28, 10.24], [-4.19, 8.37, 10.28], [-4.19, 8.37, 13.22], [-2.09, 10.47, 13.22], [-6.28, 6.28, 16.18], [-4.19, 8.37, 16.18], [-4.19, 8.37, 19.14], [-2.09, 10.47, 19.14], [-2.1, 10.46, 22.11], [-4.2, 8.37, 22.1], [-4.23, 8.38, 25.04], [-2.15, 10.46, 25.06], [-4.19, 12.56, 7.39], [-6.28, 10.46, 7.27], [-6.28, 10.47, 10.24], [4.18, 4.19, 10.28], [0.0, 0.0, 13.22], [2.09, 2.09, 13.22], [2.09, 2.09, 16.18], [0.0, 0.0, 16.18], [0.0, 0.0, 19.14], [2.09, 2.09, 19.14], [-6.27, 10.47, 22.12], [4.18, 4.19, 22.07], [-4.19, 12.56, 24.95], [2.08, 2.11, 25.11], [0.0, 4.19, 7.39], [2.09, 6.28, 7.27], [-2.09, 2.09, 10.24], [-0.0, 4.19, 10.28], [0.0, 4.19, 13.22], [2.09, 6.28, 13.22], [-2.09, 2.09, 16.18], [0.0, 4.19, 16.18], [0.0, 4.19, 19.14], [2.09, 6.28, 19.14], [-2.09, 2.11, 22.11], [0.01, 4.2, 22.08], [0.03, 4.21, 24.96], [-2.04, 2.11, 25.08], [-4.15, 11.55, 50.3], [0.01, 3.32, 50.25], [0.08, 4.68, 48.38], [-4.33, 10.1, 48.29], [-0.07, 1.18, 48.95], [-2.14, 5.27, 47.51], [-1.97, 9.51, 47.39], [2.11, 5.15, 47.2], [-6.45, 9.43, 47.09], [-6.24, 7.31, 45.89], [-2.13, 3.2, 45.89], [-2.1, 7.33, 45.91], [-4.27, 11.54, 44.73], [0.15, 3.25, 44.61], [-4.27, 7.21, 44.45], [-0.02, 7.4, 44.32], [0.01, 5.23, 43.15], [-4.21, 9.47, 43.14], [-0.0, 1.07, 43.16], [-2.17, 5.26, 41.98], [-1.94, 9.53, 41.86], [2.01, 5.12, 41.7], [-6.3, 9.49, 41.58], [-6.27, 7.33, 40.4], [-2.12, 3.19, 40.4], [-2.1, 7.35, 40.41], [-4.27, 11.54, 39.23], [0.15, 3.25, 39.11], [-4.27, 7.21, 38.95], [-0.02, 7.4, 38.83], [0.01, 5.23, 37.65], [-4.21, 9.47, 37.65], [-0.0, 1.07, 37.66], [-2.17, 5.26, 36.48], [-1.94, 9.53, 36.36], [2.01, 5.12, 36.2], [-6.3, 9.49, 36.08], [-6.27, 7.33, 34.9], [-2.12, 3.19, 34.9], [-2.1, 7.35, 34.91], [-4.27, 11.54, 33.73], [0.15, 3.25, 33.61], [-4.28, 7.2, 33.46], [-0.01, 7.39, 33.33], [0.06, 5.2, 32.14], [-4.25, 9.47, 32.16], [-0.01, 1.07, 32.17], [-2.1, 5.42, 30.99], [-2.02, 9.42, 30.86], [2.05, 5.13, 30.65], [-6.32, 9.5, 30.55], [-5.79, 7.29, 29.7], [-2.72, 3.32, 29.72], [-2.22, 7.41, 29.11], [-4.38, 7.06, 27.87], [-0.07, 6.99, 27.78]], "largest_force_eV_per_A": 0.038}, "notes_on_the_results": {"warnings": ["ZnIn₂Se₄'s bare levels, and so the dipole, are those of its partly filled plane, and may be far from a real surface's. So may the line-up, where the crystals hardly bond.", "In r²SCAN's narrower gaps the two crystals' bands overlap, so charge that passes between them may make the offsets too small."]}, "run_times": ["structure search with the learned potential PET-MAD and D3 (112 atoms): 166 s on 16 vCPUs (AMD EPYC).", "r²SCAN+rVV10 potentials and edges of a bulk crystal in our DFT code, 2 runs (2 to 7 atoms): 6 to 9 s each on 16 vCPUs (AMD EPYC).", "HSE06 band edges of a bulk crystal in our DFT code, 2 runs (2 to 7 atoms): 5 to 12 s each on 16 vCPUs (AMD EPYC).", "r²SCAN+rVV10 relaxation of a slab in our DFT code, 3 runs (56 to 112 atoms): 60 to 620 s each on 16 vCPUs (Intel Xeon).", "r²SCAN+rVV10 single point of a slab in our DFT code, 3 runs (56 to 112 atoms): 60 to 207 s each on 16 vCPUs (Intel Xeon)."]}